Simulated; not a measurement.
{"title": "Diffusion of Re through NbSi₂, as an interstitial", "series": ["Guests in NbSi₂, between the sites", "Re in silicides, between the sites"], "method": "Plane-wave PAW DFT in our DFT code, in a neutral periodic cell of the ideal crystal, of fixed size, at 0 K, with no zero-point energy or spin–orbit coupling. The learned potential PET-OMat-S 1.0 proposed starting structures, and gives none of the values. r²SCAN relaxed them with quicker settings: a 2×2×2 k-mesh, a smearing of 0.2 eV, coarser grids, larger cores for a host's late metals, and plane waves that fade out around 390 eV. r²SCAN's energies are single points at those structures, on a 5×5×5 mesh (interpolated from a coarser one) with that cutoff at 450 eV and a search for lower electronic and magnetic states, and are extrapolated from a smearing of 0.1 eV to none. PBEsol, RPBE and optB86b-vdW gave single points on the coarse mesh, with spin only where r²SCAN has moments and with those structures stretched to each one's own lattice, and take r²SCAN's correction for the mesh.", "search": "The potential found 16 forms and tried 54 paths between them. r²SCAN then made 18 relaxations, screened the saddles that could matter by single points, and made 8 climbing-image elastic bands, from bent starts. No saddle's vibrations were calculated. The search lets the guest push out a host atom that stays near, but adds no other defect to the ideal crystal. This is diffusion through the perfect lattice, while in a real film grain boundaries are often much faster.", "definitions": "The migration barrier is the highest saddle of the lowest path found on which the guest can travel without end, over the defect's lowest form. The highest saddle over the guest's own element is the solution energy plus the barrier. The guest comes from hexagonal close-packed Re. A relaxation volume is by how much the defect would swell the crystal at a fixed shape (which the bulk modulus also assumes), and directions are on the conventional cell's three axes.", "known_errors": "Interstitials' barriers in compounds haven't been checked against measurements. In tests, a final mesh 1.6 times as dense moved 9 barriers by 0.01 eV on average (0.4% of their size, and 0.03 eV at most), and 21 vacancies' formation energies by 0.03 eV on average (1.4% of their size, and 0.13 eV at most). Cells of twice the size moved 14 barriers by 0.09 eV on average (3.0% of their size, and 0.39 eV at most), and 12 vacancies' formation energies by 0.07 eV on average (2.3% of their size, and 0.29 eV at most). VASP in our DFT code's place moved 7 barriers by 0.01 eV on average (0.3% of their size, and 0.02 eV at most), and 4 vacancies' formation energies by 0.01 eV on average (0.3% of their size, and 0.02 eV at most). The search can miss a lower path or form. Of 53 routes that a test searched again, twice as hard and with other potentials, 4 ended with a saddle or a resting form over 0.1 eV lower, and 2 with one that much higher, by up to 23% of the barrier. ", "host": {"name": "NbSi₂", "structure": "CrSi₂ type", "space_group": "P6_222 (180)", "r²SCAN lattice constants, Å": [4.795, 4.795, 6.582], "r²SCAN bulk modulus, GPa": 185, "supercell": "162 sites, at least 13.16 Å from their images", "formation energy, eV per atom": {"r²SCAN": -0.54, "PBEsol": -0.66, "RPBE": -0.53, "optB86b-vdW": -0.53}, "r²SCAN mean Bader charges, e": {"Nb": 0.9, "Si": -0.45}, "r²SCAN chemical potentials, in eV from the pure elements'": {"Nb-rich": {"Nb": 0.0, "Si": -0.8}, "Si-rich": {"Nb": -1.61, "Si": 0.0}}}, "values": {"migration barrier, eV": {"r²SCAN": 1.42, "PBEsol": 1.38, "RPBE": 1.38, "optB86b-vdW": 1.41}, "solution energy, eV": {"r²SCAN": 3.86, "PBEsol": 4.1, "RPBE": 3.76, "optB86b-vdW": 3.81}, "highest saddle over the guest's own element, eV": {"r²SCAN": 5.28, "PBEsol": 5.48, "RPBE": 5.13, "optB86b-vdW": 5.22}, "directions": "That barrier is for travel in all three dimensions.", "agreement": "r²SCAN, PBEsol, RPBE and optB86b-vdW put the migration barrier from 1.38 to 1.42 eV, a spread of 3% of r²SCAN's value."}, "rates": {"about": "Each is log₁₀ of a rate in s⁻¹, as ν exp(−E/kT) with that functional's energy. ν is 2.3 THz, the frequency in a sine-shaped well of the limiting hop's r²SCAN height, length and mass. That leaves out the entropy and the number of equivalent hops, which can add two or more decades, and an error of 0.1 eV is 0.75 decades at 400 °C.", "one interstitial's passages over the highest saddle": {"100 °C": {"r²SCAN": -6.9, "PBEsol": -6.3, "RPBE": -6.3, "optB86b-vdW": -6.7}, "400 °C": {"r²SCAN": 1.7, "PBEsol": 2.0, "RPBE": 2.0, "optB86b-vdW": 1.8}, "800 °C": {"r²SCAN": 5.7, "PBEsol": 5.9, "RPBE": 5.9, "optB86b-vdW": 5.7}}}, "the lowest form, in r²SCAN": {"form": "The guest lies off the sites, 1.75 Å from the nearest.", "guest's nearest atoms' distances, Å": {"Si": [2.25, 2.25, 2.27, 2.27], "Nb": [2.62, 2.63, 2.81, 2.81]}, "guest's Bader charge, e": -2.3, "guest's Bader volume, Å³": 20.7, "guest's moment, μB": 0.0, "relaxation volume, Å³": 24.2, "atoms around the guest (x y z from it, Å)": "Si 1.68 0.56 -1.39; Si -1.68 0.56 1.39; Si -1.51 -1.04 -1.34; Si 1.51 -1.03 1.34; Nb -1.30 2.01 -1.07; Nb 1.30 2.01 1.08; Nb 1.27 -2.25 -1.09; Nb -1.27 -2.25 1.10; Nb 0.00 -0.13 -3.25; Nb 0.00 -0.13 3.25"}, "the highest saddle, in r²SCAN": {"on a hop in which": "the guest moves 2.59 Å and an atom of Si moves 1.0 Å", "guest's nearest atoms' distances, Å": {"Si": [2.23, 2.3, 2.31, 2.44], "Nb": [2.53, 2.74, 2.89]}, "guest's moment, μB": 0.0, "relaxation volume, Å³": 23.8, "atoms around the guest (x y z from it, Å)": "Si 0.09 -2.14 -0.63; Si 1.07 1.73 -1.09; Si -1.28 0.42 1.88; Si 1.43 -0.87 1.78; Nb -2.46 -0.36 -0.50; Nb 2.67 -0.31 -0.52; Nb 1.40 1.85 1.72; Si -1.00 -0.92 -2.64; Nb -1.11 -2.32 1.71; Si 1.33 0.20 -2.85; Nb -1.02 1.76 -2.62; Si -2.22 2.53 -0.44"}, "path": {"about": "Energies here are r²SCAN's with the quicker settings, over form A, which is the lowest with the final ones. These hops can be repeated without end, and each round advances the guest by 2.19 Å along [0 0 1] on average.", "forms": {"A": {"energy, eV": 0.0, "form": "The guest lies off the sites, 1.75 Å from the nearest."}, "B": {"energy, eV": 0.99, "form": "The guest lies off the sites, 1.32 Å from the nearest. Empty or shared sites: Si (1.3 Å from the guest), Si (1.3 Å from the guest). An atom of Si lies off the sites, 2.24 Å from the guest. An atom of Si lies off the sites, 2.24 Å from the guest."}}, "hops": [{"from": "A", "to": "B", "in which": "the guest moves 2.59 Å and an atom of Si moves 1.0 Å", "top, eV": 1.38}, {"from": "B", "to": "A", "in which": "the guest moves 2.59 Å and an atom of Si moves 1.0 Å", "top, eV": 1.38}]}, "run_times": ["r²SCAN relaxation of the perfect supercell, in our DFT code (162 atoms): 75 s on 16 vCPUs (AMD EPYC).", "r²SCAN single points at the full cutoff, on the fine mesh with a search for lower electronic states, and on the coarse mesh, in our DFT code, 3 runs (162 to 163 atoms): 35 to 43 s each on one H100.", "single points in PBEsol, RPBE, optB86b-vdW, in our DFT code, 2 runs (162 to 163 atoms): 16 to 17 s each on one H100.", "relaxations of a reference crystal or molecule in each functional, in our DFT code, 8 runs (1 to 9 atoms): 4 to 49 s each on 8 vCPUs (AMD EPYC, AMD EPYC 9755).", "a search for forms and paths with the learned potential PET-OMat-S 1.0, which only proposes structures (163 atoms): 610 s on 8 vCPUs (Intel Xeon).", "a stretch of the search for the lowest path, which is many r²SCAN relaxations and elastic bands, in our DFT code (163 atoms): 340 s on one H100."]}